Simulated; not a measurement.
{"film": "amorphous Ga–Zn oxide (Ga:Zn = 5:1)", "defect": "one added Cl", "series": "Added Cl atoms in amorphous Ga–Zn oxide (Ga:Zn = 5:1), from site to site", "method": "Plane-wave PAW DFT in our DFT code, at the one k-point (¼, ¼, ¼) and at the film's own fixed lattice. r²SCAN found the structures, with the middle of a smooth cutoff at 330 eV in the searches and then at 540 eV. HSE06, DD-PBE0 and HISS are single points at those structures, at 510 eV. DD-PBE0 has 1/ε∞ = 0.309 of exact exchange, by the film's calculated ε∞, and HISS is a double range-separated hybrid. An even number of electrons was relaxed without spin, and then tested for a lower magnetic state in r²SCAN, but not in the hybrids. \"HSE06, relaxed\" is no single point, but has each structure converged again in HSE06. At each charge DFT relaxed starting structures about the site. Where a first round of those gave a form of the wanted sort, with an even number of electrons, a learned potential proposed more. The lowest form of that sort was taken, which needn't be the lowest in the cell. Where hops were searched, it then settled, step by step, into any lower minimum that it reaches with its charge kept, either over less than 0.2 eV or, if that minimum is no hop away, by a way no higher than its lowest hop. The film wasn't annealed about it. Only the ion Cl⁻ was searched, between the film's atoms or in the place of an O that it pushes out. The first starts lay within about 3.5 Å of the chosen O, and were followed wherever they relaxed to. A hop moves the defect by over 1.5 Å, or changes which anions are bonded to each other. It keeps its charge all the way, and in r²SCAN has a barrier back of at least 0.15 eV. Ways on which the charge leaves for a band weren't aimed at, and don't count. A move of under 2.5 Å counts only if the ion both loses a metal and gains one. Changing places with an O was hardly searched. A hop may only cross the void that it's in, and leaving that can take several times as much, so the lowest doesn't show how mobile it is. A hop's barrier is r²SCAN's highest saddle over the start, with no zero-point energy or correction for images. Where it has several, those within 0.1 eV of that one were tested too, and some lower ones, as where its prefactor is large. Its rate adds the waiting time over any of them that lengthens the wait by a quarter or more in some method. An untested one may still be the slowest. A rate is along that one way, and counts no time in any minimum but the start. A hop's end may fall further. A single hop may be undone, so these aren't the activation energies of diffusion. Climbing-image nudged elastic bands (NEBs) ran towards the likeliest neighbouring minima. A saddle was sought at each hump, and any that converged was relaxed down both sides, until saddles, or NEBs with no hump, joined the two ends, or a few rounds had run. The lowest hops found are given, with each sort of end in turn. Rates are from harmonic transition-state theory with quantum modes and no thermal expansion, times Skodje and Truhlar's tunnelling factor for a parabolic barrier. A prefactor is one saddle's rate divided by exp(−barrier/kT), so it includes the zero-point energy, which the barrier leaves out. Every method's rate has r²SCAN's prefactor, in which any other mode within 15 cm⁻¹ of zero counts as 15. The modes are the whole cell's, at the lower cutoff. Structures and charges are r²SCAN's. A way that was still unjoined after a few rounds of NEBs was dropped, unless those put it under every joined hop, in which case more were run. In, Ga and Zn count as bonded to O, F or N within 2.65, 2.35 and 2.5 Å, and to Cl within 0.35 more. Two anions are bonded within 2.1 Å, or 2.3 with Cl. A metal's count of O leaves out an added O₂. Its bond to O is broken or made if it passes that length by 0.15 Å on both sides.", "film's_making": "The film is modelled by 8 cubic, periodic and stoichiometric cells of 174 atoms, with no surface and no hydrogen of their own. A learned potential cooled each from a melt, at 10 K/ps from 1,900 to 700 K, at no pressure. r²SCAN relaxed the cells to zero pressure, though a cube keeps a shear stress of about 1 GPa, and aged them: it put a vacancy (neutral, and +2) or a proton at each O, or a hydride beside each metal atom, relaxed, undid that and relaxed again, and kept any form that was over 0.04 eV lower with no O–O or metal–metal bond. A wider search can still find lower ones. A sputtered or ALD film isn't made so, and its structure may differ.", "known_errors": "At 14 sites of seven such defects in two compositions, r²SCAN's search was repeated with about twice the starts and paths. Two, of F and Cl in an O's place, found lower starts and hadn't ended. Of the others' 14 lowest barriers, eight stayed within 0.05 eV, and six fell, by 3 to 23%, so a lower hop is often missed. Converged again in cells four times as large, in r²SCAN at the lower cutoff, 13 barriers moved by 0.06 eV (root mean square; 4% of their mean), and one of them by about 20%. Another, which moves 26 atoms, didn't converge there. At the same structures, 94 r²SCAN barriers, none of them O₂'s, differed in VASP by 0.05 eV (root mean square; 4% of their mean), and the oxide ion's by 9%. Against the RPA at the same structures, 131 barriers of F, Cl, N₂ and the oxide ion differed by 8% in r²SCAN, 4% in HSE06, 5% in DD-PBE0 and 14% in HISS (root mean squares, over their mean of 1.3 eV). These defects' prefactors weren't tested, and nor was the harmonic approximation.", "lab_check": "We know of no measured barrier or rate that is surely this defect's, so these values are unchecked.", "cell": {"atoms": "Ga60 Zn12 O102", "side_Å": 12.89, "film's_density_g/cm³": 5.2}, "site": "cell 2, site 108, an O that was chosen at random, apart from its cell's others", "charges": [{"charge": "−1", "start": {"it_is": "a chloride ion", "its_anions": [{"atom": "Cl", "its_metals_(and_how_many_O_each_has)": "Ga at 2.38 Å (4 O), Ga at 2.44 Å (4 O), Zn at 2.82 Å (4 O)", "Bader_charge_e": -0.64}]}, "search": "21 relaxations at neighbouring places, 32 NEBs and 24 saddles, some of which may be the same", "hops": [{"hop": "Cl moves to another place", "its_move_Å": 2.28, "its_metals": {"kept": "Zn", "lost": "Ga2", "gained": "Ga"}, "saddles_on_the_way": 3, "at_the_highest": "a rearrangement on the way", "film's_change": {"furthest_move": "Cl by 2.28 Å", "move_over_0.5_Å": "1 Cl, 2 Ga, 5 O and 1 Zn", "bonds_broken": "4 Ga–O and 1 Zn–O", "bonds_made": "2 Ga–O and 1 Zn–O"}, "saddle": {"its_unstable_mode_moves_most": "Ga", "its_anions": [{"atom": "Cl", "its_metals_(and_how_many_O_each_has)": "Zn at 2.42 Å (4 O), Ga at 2.52 Å (5 O)", "Bader_charge_e": -0.68}], "moving_O's_metals": "Ga at 1.82 Å (4 O), Ga at 1.95 Å (5 O)", "atoms_within_3.5_Å_of_the_moving_O_xyz": "O 0.00 0.00 0.00; Ga 0.85 1.51 0.55; Ga -1.78 0.23 -0.75; Ga 1.41 -2.15 -0.15; O 2.64 -0.89 -0.44; O -1.81 -1.45 -1.62; O -1.15 1.13 -2.38; O -2.80 -0.81 0.59; Cl -2.01 2.31 0.66; O 0.65 3.02 -0.54; O 0.59 1.98 2.39; O 2.73 1.64 0.58; O 1.43 0.87 -2.88; Ga 2.76 0.03 -2.01; O 1.14 -2.84 1.55; Ga -0.29 2.75 -2.07", "imaginary_wavenumber_cm⁻¹": 129}, "end": {"it_is": "a chloride ion", "its_anions": [{"atom": "Cl", "its_metals_(and_how_many_O_each_has)": "Ga at 2.38 Å (5 O), Zn at 2.46 Å (4 O)", "Bader_charge_e": -0.66}]}, "end_over_the_start_eV": {"r²SCAN": 0.3, "HSE06": 0.29, "DD-PBE0": 0.28, "HISS": 0.2, "HSE06, relaxed": 0.29}, "barrier_eV": {"r²SCAN": 0.87, "HSE06": 0.91, "DD-PBE0": 0.91, "HISS": 0.88, "HSE06, relaxed": 0.91}, "barrier's_range_across_methods": {"eV": 0.04, "percent_of_their_mean": 5}, "zero-point_change_eV": -0.01, "rates": {"100 °C": {"prefactor_THz": 4.3, "log10_of_the_rate_per_second": {"r²SCAN": 0.9, "HSE06": 0.4, "DD-PBE0": 0.4, "HISS": 0.8, "HSE06, relaxed": 0.4}, "range_in_decades": 0.6}, "250 °C": {"prefactor_THz": 4.5, "log10_of_the_rate_per_second": {"r²SCAN": 4.3, "HSE06": 3.9, "DD-PBE0": 3.9, "HISS": 4.2, "HSE06, relaxed": 3.9}, "range_in_decades": 0.4}, "400 °C": {"prefactor_THz": 4.6, "log10_of_the_rate_per_second": {"r²SCAN": 6.2, "HSE06": 5.9, "DD-PBE0": 5.9, "HISS": 6.1, "HSE06, relaxed": 5.9}, "range_in_decades": 0.3}}}, {"hop": "Cl moves to another place", "its_move_Å": 3.29, "its_metals": {"kept": "none", "lost": "Ga2Zn", "gained": "GaZn"}, "saddles_on_the_way": 2, "film's_change": {"furthest_move": "Cl by 3.29 Å", "move_over_0.5_Å": "1 Cl, 7 O, 1 Zn and 1 Ga", "bonds_broken": "3 Ga–O and 3 Zn–O", "bonds_made": "3 Ga–O and 1 Zn–O"}, "saddle": {"its_unstable_mode_moves_most": "Cl", "its_anions": [{"atom": "Cl", "its_metals_(and_how_many_O_each_has)": "Ga at 2.59 Å (4 O), Ga at 2.64 Å (4 O), Zn at 2.77 Å (5 O)", "Bader_charge_e": -0.71}], "atoms_within_3.5_Å_of_the_moving_Cl_xyz": "Cl 0.00 0.00 0.00; Ga 1.08 1.89 1.41; Ga 1.10 1.75 -1.64; O -2.34 -0.37 1.42; Zn -0.55 -1.10 -2.49; O 1.09 0.16 -2.57; O -0.69 2.56 1.33; O 2.08 2.16 -0.14; Ga -2.01 1.39 1.78; O -1.16 -2.61 -1.11; Ga 2.45 -0.94 -1.82; O 1.40 0.78 2.77; O 3.17 -0.55 -0.18; Ga 0.48 -3.29 -0.53; O 1.75 -2.86 0.80; O 1.38 -2.47 -2.02", "imaginary_wavenumber_cm⁻¹": 75}, "end": {"it_is": "a chloride ion", "its_anions": [{"atom": "Cl", "its_metals_(and_how_many_O_each_has)": "Zn at 2.31 Å (4 O), Ga at 2.52 Å (4 O)", "Bader_charge_e": -0.66}]}, "end_over_the_start_eV": {"r²SCAN": 0.89, "HSE06": 0.84, "DD-PBE0": 0.82, "HISS": 0.74, "HSE06, relaxed": 0.84}, "barrier_eV": {"r²SCAN": 1.04, "HSE06": 0.98, "DD-PBE0": 0.95, "HISS": 0.88, "HSE06, relaxed": 0.98}, "barrier's_range_across_methods": {"eV": 0.16, "percent_of_their_mean": 17}, "zero-point_change_eV": 0.0, "rates": {"100 °C": {"prefactor_THz": 8.4, "log10_of_the_rate_per_second": {"r²SCAN": -1.1, "HSE06": -0.3, "DD-PBE0": 0.1, "HISS": 1.1, "HSE06, relaxed": -0.3}, "range_in_decades": 2.2}, "250 °C": {"prefactor_THz": 9.3, "log10_of_the_rate_per_second": {"r²SCAN": 3.0, "HSE06": 3.6, "DD-PBE0": 3.8, "HISS": 4.5, "HSE06, relaxed": 3.5}, "range_in_decades": 1.5}, "400 °C": {"prefactor_THz": 9.7, "log10_of_the_rate_per_second": {"r²SCAN": 5.2, "HSE06": 5.7, "DD-PBE0": 5.9, "HISS": 6.4, "HSE06, relaxed": 5.6}, "range_in_decades": 1.2}}}], "barriers_of_the_other_hops_that_were_found,_in_r²SCAN_at_the_lower_cutoff_eV": [1.96, 2.58, 2.95], "notes": ["r²SCAN's search also met a minimum 0.19 eV under the start, with the defect 1.3 Å away and 25 of the atoms moved by over 0.5 Å. That may be a gain of the film's own."]}], "note_on_the_runs": "A run of rough relaxations has up to four, with the time of all and the steps of the longest.", "run_times": ["rough r²SCAN relaxations of a search, in our DFT code, 6 runs (175 atoms): 166 to 1,608 s each on 4 vCPUs (AMD EPYC, AMD EPYC 9755, Intel Xeon).", "rough r²SCAN bands, with their saddles and descents, in our DFT code, 32 runs (175 atoms): 182 to 11,291 s each on 4 vCPUs (AMD EPYC, AMD EPYC 9755, Intel Xeon).", "r²SCAN saddle search and single point, in our DFT code, 2 runs (175 atoms): 290 to 308 s each on 8 vCPUs (AMD EPYC 9755).", "single points in HSE06, DD-PBE0, HISS, with the search for lower states, in our DFT code, 4 runs (175 atoms): 40 to 63 s each on one H100.", "HSE06 saddle search and single point, in our DFT code, 2 runs (175 atoms): 29 to 33 s each on one H100.", "r²SCAN relaxation and single point, in our DFT code, 2 runs (175 atoms): 210 to 241 s each on 8 vCPUs (AMD EPYC 9755).", "HSE06 relaxation and single point, in our DFT code, 2 runs (175 atoms): 23 s each on one H100.", "the whole cell's rough r²SCAN force constants, by finite differences, in our DFT code, 3 runs (175 atoms): 184 to 224 s each on one H100."]}